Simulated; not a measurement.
{"property": "nucleation of a metal on a surface: a small cluster, flat against heaped", "metal": "Ir", "atoms": 3, "substrate": "W(110)", "series": ["Ir clusters on W(110), by the number of atoms", "Clusters of 3 atoms on W(110), by the metal", "Clusters of 3 Ir atoms, by the substrate"], "slab": "The slab was cut from the bulk crystal, and its lowest 48 atoms are held. Its cell has 96 atoms.", "method": "Plane-wave PAW DFT, with a dipole correction, a 3×3 k-mesh and 0.15 eV of Gaussian smearing, from which the energies are extrapolated to none. r²SCAN+rVV10 (cutoff 570 eV) chose the structures. RPBE (420 eV) and PBEsol (420 eV) relaxed those again wherever they give a value, with no wider search. Each of these has its own lattice constant. In the DFT code each final energy had a search for lower electronic states with collinear spins, which doesn't try every magnetic order. There is no spin–orbit, zero-point or thermal term, and no vibrations were calculated. The free atom is in each method's lowest state, which needn't be the real atom's.", "search": "The learned potentials PET-MAD-S v1.6.0 and PET-OMat-S v1.0.0 (with D3) relaxed 200 random, grown and altered starts, and any that split or came within 4.3 Å of its periodic image was dropped. r²SCAN+rVV10 at 450 eV on a 2×2 k-mesh shifted off Γ began to relax 7 of their low structures, and went on with 3, of which 2 had the full settings. A potential also chose some of the relaxations' steps, but every structure here ends on DFT's own forces (at most 0.06 eV/Å, or 0.08 in the other relaxed methods).", "definitions": "A cluster is heaped if an atom sits on top of others, or stands over 1.2 Å above one and clearly further from the slab, so an upright one counts. Any other is called flat, and can be tilted, puckered or even three-dimensional. Either may be a saddle. One under which a bond of the slab has parted counts apart, as reacted. Reactions, alloying and defects weren't searched for. But for their difference, the energies are of the lower of flat and heaped, and a positive binding is a gain.", "known_errors": "This method missed our own marks against measurements. In r²SCAN+rVV10, dimers' binding on metals had a median error of 47% (0.09 eV; always guessing the measured median gives 34%), too strong in 6 of 14, with the right sign in 10 of 11 changes over 0.1 eV. Lone atoms' binding, nearly all on metals, had a median error of 26% (0.53 eV; always guessing the measured median gives 15%), too strong in 21 of 26, with the right sign in 48 of 62 changes over 0.1 eV. Whether the flat cluster of six is the lower gave the observed wetting in 50 of 59 pairs, and wrongly said 'wets' in 9 and 'does not wet' in 0, while guessing that metals alone are wetted gets 50. No nitride, silica or passivated face was among these. A search of twice the effort from another seed, on 25 random pairs of this sort, ended over 0.1 eV lower for 8 of 129 structures and as much higher for 1 (by at most 1.2 eV, or 11% of that one's binding against free atoms). It found 6 forms that the first hadn't, and missed 3. With a denser mesh (and a metal one layer thicker) or a wider sheet, the binding per atom of 12 clusters of four against free atoms moved by at most 0.09 eV (2%). Heaped less flat moved by at most 0.11 eV (10% of its mean size), but for one case whose new search missed the lowest heap, by 2.0 eV.", "energies_eV": {"heaped less flat, for the whole cluster (positive if flat is lower)": {"r²SCAN+rVV10": 2.98, "RPBE": 2.6, "PBEsol": 2.94}, "binding per atom, against lone adatoms": {"r²SCAN+rVV10": 0.12, "RPBE": 0.06, "PBEsol": 0.15}, "binding of the last atom, against a lone adatom": {"r²SCAN+rVV10": 0.35, "RPBE": 0.23, "PBEsol": 0.39}, "energy per atom over the bulk metal": {"r²SCAN+rVV10": -0.3, "RPBE": -0.52, "PBEsol": -0.2}, "binding per atom, against free atoms": {"r²SCAN+rVV10": 7.88, "RPBE": 7.05, "PBEsol": 8.58}}, "agreement_on_the_sign": {"heaped less flat, for the whole cluster (positive if flat is lower)": "all 3 methods agree", "binding per atom, against lone adatoms": "all 3 methods agree"}, "structures_in_r²SCAN+rVV10": {"surface_cell_ang": [[10.95, -7.74], [7.3, 10.33]], "flat": {"shape": "a line", "raised_atoms": 0, "distances_between_neighbours_ang": [2.75, 2.75], "each_atom's_nearest_in_the_slab_ang": ["W 2.49, W 2.49, W 2.81, W 2.82", "W 2.44, W 2.48", "W 2.44, W 2.48, W 2.81"], "heights_over_the_clean_slab's_highest_atom_but_H_ang": [1.86, 1.84, 1.84], "largest_move_of_a_slab_atom_but_H_ang": 0.15, "bader_charge_e": -2.42, "atoms'_Hirshfeld_moments_muB": [0.0, 0.0, 0.0], "moment_of_the_cell_muB": 0.0, "work_function_eV": 4.71, "binding_within_the_cluster_lifted_off_and_frozen_eV": 5.25, "binding_of_that_frozen_cluster_to_the_slab_eV": 18.39, "distance_to_its_periodic_image_ang": 9.6, "atoms_from_its_middle_ang": ["Ir 0.00 0.00 0.02", "Ir -2.75 -0.05 -0.01", "Ir 2.75 0.05 -0.01"], "nearest_slab_atoms_ang": ["W 3.73 1.37 -1.81", "W -3.74 -1.37 -1.81", "W -1.72 1.36 -1.77", "W 1.71 -1.35 -1.76", "W 1.01 1.39 -1.79", "W -1.02 -1.38 -1.79", "W 4.50 -1.28 -1.75", "W -4.51 1.28 -1.75"]}, "heaped": {"shape": "planar", "raised_atoms": 1, "distances_between_neighbours_ang": [2.39, 2.39], "each_atom's_nearest_in_the_slab_ang": ["W 3.34", "W 2.48, W 2.48, W 2.54", "W 2.48, W 2.48, W 2.54"], "heights_over_the_clean_slab's_highest_atom_but_H_ang": [3.41, 1.85, 1.85], "largest_move_of_a_slab_atom_but_H_ang": 0.08, "bader_charge_e": -1.75, "atoms'_Hirshfeld_moments_muB": [0.0, 0.0, 0.0], "moment_of_the_cell_muB": 0.0, "work_function_eV": 4.86, "binding_within_the_cluster_lifted_off_and_frozen_eV": 7.27, "binding_of_that_frozen_cluster_to_the_slab_eV": 13.39, "distance_to_its_periodic_image_ang": 9.8, "atoms_from_its_middle_ang": ["Ir 0.00 0.00 1.04", "Ir -1.48 1.04 -0.52", "Ir 1.48 -1.05 -0.52"], "nearest_slab_atoms_ang": ["W -0.89 2.64 -2.32", "W 2.78 0.04 -2.32", "W 0.89 -2.64 -2.32", "W -2.78 -0.04 -2.32", "W 0.00 0.00 -2.30", "W -3.63 2.56 -2.31", "W 3.63 -2.56 -2.31"]}}, "lone_adatom": {"binding_against_the_free_atom_eV": {"r²SCAN+rVV10": 7.76, "RPBE": 7.0, "PBEsol": 8.42}, "in_r²SCAN+rVV10": {"each_atom's_nearest_in_the_slab_ang": ["W 2.44, W 2.44"], "heights_over_the_clean_slab's_highest_atom_but_H_ang": [1.82], "largest_move_of_a_slab_atom_but_H_ang": 0.09, "bader_charge_e": -0.89, "atoms'_Hirshfeld_moments_muB": [0.0], "moment_of_the_cell_muB": 0.0, "work_function_eV": 4.79}}, "free_atom's_unpaired_electrons": {"r²SCAN+rVV10": 3.0, "RPBE": 3.0, "PBEsol": 3.0}, "bulk_metal_cohesive_energy_eV": {"r²SCAN+rVV10": 7.58, "RPBE": 6.53, "PBEsol": 8.38}, "clean_slab_in_r²SCAN+rVV10": {"work_function_eV": 4.98}, "other_runs": "Those of the lone adatom, the clean slab and the other references are in this pair's record of two atoms, and each smaller cluster's in its own.", "run_times": ["search for a cluster's structures on the learned potential PET-MAD-S v1.6.0 (99 atoms): 395 s on 8 vCPUs (AMD EPYC).", "search for a cluster's structures on the learned potential PET-OMat-S v1.0.0 (99 atoms): 391 s on 8 vCPUs (AMD EPYC).", "r²SCAN+rVV10 points of a first look at a cluster (first steps chosen on PET-MAD-S v1.6.0, corrected to them), in the DFT code, 5 runs (99 atoms): 250 to 611 s each on 16 vCPUs (AMD EPYC).", "r²SCAN+rVV10 points of a first look at a cluster (first steps chosen on PET-OMat-S v1.0.0, corrected to them), in the DFT code, 2 runs (99 atoms): 343 to 425 s each on 16 vCPUs (AMD EPYC, Intel Xeon).", "r²SCAN+rVV10 points that relax a cluster (first steps chosen on PET-OMat-S v1.0.0, corrected to them), in the DFT code (99 atoms): 390 s on 8 vCPUs (Intel Xeon).", "r²SCAN+rVV10 points that relax a cluster (first steps chosen on PET-MAD-S v1.6.0, corrected to them), in the DFT code (99 atoms): 564 s on 8 vCPUs (Intel Xeon).", "r²SCAN+rVV10 points that relax a cluster, with the search for lower states (first steps chosen on PET-OMat-S v1.0.0, corrected to them), in the DFT code (99 atoms): 1,888 s on 32 vCPUs (Intel Xeon).", "r²SCAN+rVV10 points that relax a cluster, with the search for lower states (first steps chosen on PET-MAD-S v1.6.0, corrected to them), in the DFT code (99 atoms): 1,872 s on 32 vCPUs (Intel Xeon).", "RPBE points that relax a cluster, with the search for lower states (first steps chosen on PET-OMat-S v1.0.0, corrected to them), in the DFT code (99 atoms): 196 s on 32 vCPUs (AMD EPYC).", "PBEsol points that relax a cluster, with the search for lower states (first steps chosen on PET-OMat-S v1.0.0, corrected to them), in the DFT code (99 atoms): 154 s on 32 vCPUs (AMD EPYC).", "r²SCAN+rVV10 single points of a cluster lifted off its slab, with the search for lower states, in the DFT code, 2 runs (3 atoms): 513 to 534 s each on 8 vCPUs (Intel Xeon).", "RPBE points that relax a cluster, with the search for lower states (first steps chosen on PET-MAD-S v1.6.0, corrected to them), in the DFT code (99 atoms): 222 s on 32 vCPUs (AMD EPYC).", "PBEsol points that relax a cluster, with the search for lower states (first steps chosen on PET-MAD-S v1.6.0, corrected to them), in the DFT code (99 atoms): 346 s on 32 vCPUs (Intel Xeon)."]}